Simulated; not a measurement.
{"property": "how strain changes a point defect's energies", "host": "zircon-type ZrSiO4", "formula": "ZrSiO4", "defect": "F on a site of O paired with a vacancy of O", "symbol": "F_O–v_O", "method": "Plane-wave PAW DFT, in a supercell of 180 sites with one k-point away from Γ, Gaussian smearing of 0.01 eV and no symmetry, at 0 K and without vibrations, dispersion or spin–orbit coupling. Each charge starts from its own lowest site, structure and spin, which a search of many sites, rebonded shapes and random moves had found in r²SCAN and HSE06, without strain and with an older build. HSE06 relaxed the atoms to 0.005 eV/Å without strain, and to 0.01 at each strain of the series. DD-r²SCAN and r²SCAN each moved the atoms again, without strain. Each method has its own lattice and elastic constants, and its cutoff's middle is 510 eV in HSE06, 570 eV in DD-r²SCAN and 570 eV in r²SCAN. DD-r²SCAN is a dielectric-dependent global hybrid on r²SCAN, whose 25.7% of exact exchange is the inverse of r²SCAN's optical permittivity. Each relaxed cell was searched for lower electronic states. A strained one starts from the unstrained structure and magnetic order, so another form may come lower under strain. Dipoles come from the stress less the perfect supercell's, averaged over the defect's own symmetry. Charged formation energies have Kumagai and Oba's correction, with r²SCAN's static permittivity and its slope in the strain. Their dipoles take the band edge's own slope, in place of the program's estimated offset.", "known_error": "Against measurements, and as a share of their mean size, HSE06 missed the volumes of 12 dopants in Si, Ge, GaAs and diamond by 20% on average, the pressure shifts of 16 levels in Si, Ge, GaAs and InP by 19%, and the traceless dipoles of 6 defects in Si and diamond by 26%, with every clear sign right. Most of those levels' shifts are largely the band's own. No other host was checked, and so no oxide or nitride.", "definitions": "Strain and stress are positive in tension. The conventional cell's a lies along x and its b in the plane of x and y, and tensors are listed as xx, yy, zz, yz, xz and xy. The elastic dipole is minus the formation energy's slope in the strain, with the atoms' chemical potentials fixed. The relaxation volume is that energy's slope in the pressure, where 1 Å³ is 6.24 meV/GPa. It's the crystal's change of volume at a fixed number of sites. An atom's listed neighbours are only its nearest, and may leave out bonds that are over about a tenth longer. So these volumes and the series leave out the new site that a vacancy's atom may take elsewhere, which its formation volume and enthalpy would include. A charged defect's values depend on where its electrons go, and have the Fermi level tied to the valence band's top unless they name the conduction band. Where a strain splits either edge, dipoles and slopes take its mean, while the series takes the highest valence state and the lowest conduction one. Under biaxial strain the crystal is a film on the named plane with a free face, and under uniaxial stress a bar along the named direction with free sides, both by linear elasticity. Slopes are for the printed orientation under each equivalent plane or direction. The series takes at each sign the one that lowers the energy most, as if the defect could turn. Each charge is oriented and turned by itself, so the difference of two charges' printed slopes needn't be a level's. The values hold only for the printed form and its copies under the host's symmetry. Any form on an unlike site or along an unlike bond wasn't strained, though it can lie close in energy and have slopes of the other sign.", "notes": ["By the search it can also take the charge -2, at which it wasn't strained."], "host_crystal": {"space_group": "I4_1/amd", "a_b_c_Å": {"HSE06": [6.616, 6.616, 5.966], "DD-r²SCAN": [6.585, 6.585, 5.952], "r²SCAN": [6.623, 6.623, 5.988]}, "volume_per_atom_Å3": {"HSE06": 10.88, "DD-r²SCAN": 10.75, "r²SCAN": 10.94}, "bulk_modulus_GPa": {"HSE06": 223, "DD-r²SCAN": 238, "r²SCAN": 223}, "elastic_constants_in_HSE06_GPa": {"C11": 415, "C12": 65, "C13": 156, "C33": 491, "C44": 111, "C66": 50}, "band_gap_eV": {"HSE06": 6.49, "DD-r²SCAN": 7.79, "r²SCAN": 5.24}, "gap_under_pressure_meV_per_GPa": {"HSE06": 27.5, "DD-r²SCAN": 26.8, "r²SCAN": 27.6}, "dipole_to_add_per_unit_charge_for_the_conduction_band_in_HSE06_eV": [6.3, 6.3, 5.6, 0.0, 0.0, 0.0]}, "states": [{"charge": 3, "net_spin_μB": 0, "structure_in_HSE06": {"point_group_within_0.1_Å": "1", "in_words": "One F has 2 Zr at 2.10 to 2.21 Å and 1 O at 2.41 Å, and lies on a site of O, which in the perfect crystal has 3 neighbours at a mean 2.01 Å. One Si lies between the sites, with 4 O at 1.58 to 1.69 Å. A site of Si, which in the perfect crystal has 4 neighbours at a mean 1.62 Å, is empty, with 2 O at 1.69 to 1.71 Å and 1 F at 1.72 Å from its middle. A site of O, which in the perfect crystal has 3 neighbours at a mean 2.01 Å, is empty, with 2 Zr at 2.33 to 2.43 Å from its middle. The host's other largest moves are O by 0.46 Å and O by 0.45 Å.", "nearest_atoms_Å": ["F -1.26 -0.03 1.14", "Si 1.26 1.25 -0.04", "O 1.28 0.16 1.11", "O 0.17 1.20 -1.20", "O 1.19 2.86 0.46", "O 2.87 1.21 -0.56", "Zr -3.34 0.00 1.49", "Zr -0.04 -0.02 2.98", "Zr 0.00 -3.51 -1.51", "O -2.10 0.00 3.40", "Zr -0.01 0.09 -3.14"]}, "Bader_charges_and_volumes_in_HSE06": "F -0.78 e and 13.3 Å³; Si +3.29 e and 2.8 Å³; the perfect host's O -1.53 e and 13.3 Å³; the perfect host's Si +3.30 e and 2.8 Å³; the perfect host's Zr +2.81 e and 9.5 Å³", "elastic_dipole_eV": {"HSE06": [3.6, 10.7, 8.1, -5.6, 2.3, -0.9], "DD-r²SCAN": [4.1, 11.4, 6.9, -5.8, 2.5, -1.1], "r²SCAN": [3.9, 10.6, 6.6, -5.4, 2.3, -1.0]}, "relaxation_volume_Å3": {"HSE06": 5.3, "DD-r²SCAN": 5.1, "r²SCAN": 5.1}, "relaxation_volume_with_the_Fermi_level_at_the_conduction_band_Å3": {"HSE06": 18.5, "DD-r²SCAN": 18.0, "r²SCAN": 18.4}, "slopes_of_the_formation_energy": {"meV_per_%_of_biaxial_strain": {"(0 0 1)": {"HSE06": -92, "DD-r²SCAN": -111, "r²SCAN": -103}}, "meV_per_%_of_strain_under_uniaxial_stress": {"[1 0 0]": {"HSE06": -7, "DD-r²SCAN": -14, "r²SCAN": -14}, "[0 1 0]": {"HSE06": -81, "DD-r²SCAN": -91, "r²SCAN": -84}}}}, {"charge": 1, "net_spin_μB": 0, "structure_in_HSE06": {"point_group_within_0.1_Å": "1", "in_words": "One F has 1 Si at 1.77 Å, 1 Zr at 2.29 Å and 1 Zr at 2.48 Å, and lies 0.17 Å from a site of O, which in the perfect crystal has 3 neighbours at a mean 2.01 Å. A site of O, which in the perfect crystal has 3 neighbours at a mean 2.01 Å, is empty, with 1 Si at 1.32 Å, 1 Zr at 2.16 Å and 1 Zr at 2.33 Å from its middle. The host's other largest moves are Si by 0.35 Å.", "nearest_atoms_Å": ["F 0.60 0.58 0.99", "Si -0.76 0.39 -0.12", "Zr -0.61 -2.70 -1.40", "Zr 2.82 0.64 1.56", "Zr -0.61 0.68 -2.96", "Zr -0.67 0.64 3.11"]}, "Bader_charges_and_volumes_in_HSE06": "F -0.88 e and 11.9 Å³", "elastic_dipole_eV": {"HSE06": [-0.2, -6.6, -4.9, -2.1, -0.8, 0.0], "DD-r²SCAN": [-0.2, -6.9, -5.5, -2.3, -0.8, 0.1], "r²SCAN": [-0.1, -6.5, -5.2, -2.2, -0.7, 0.1]}, "relaxation_volume_Å3": {"HSE06": -2.6, "DD-r²SCAN": -2.7, "r²SCAN": -2.7}, "relaxation_volume_with_the_Fermi_level_at_the_conduction_band_Å3": {"HSE06": 1.8, "DD-r²SCAN": 1.6, "r²SCAN": 1.8}, "slopes_of_the_formation_energy": {"meV_per_%_of_biaxial_strain": {"(0 0 1)": {"HSE06": 36, "DD-r²SCAN": 36, "r²SCAN": 32}}, "meV_per_%_of_strain_under_uniaxial_stress": {"[1 0 0]": {"HSE06": -16, "DD-r²SCAN": -18, "r²SCAN": -18}, "[0 1 0]": {"HSE06": 51, "DD-r²SCAN": 53, "r²SCAN": 49}}}}, {"charge": -1, "net_spin_μB": 0, "structure_in_HSE06": {"point_group_within_0.1_Å": "m", "in_words": "One F has 1 Zr at 2.08 Å, 1 Zr at 2.27 Å, 1 O at 2.40 Å and 1 Si at 2.42 Å, and lies on a site of O, which in the perfect crystal has 3 neighbours at a mean 2.01 Å. A site of O, which in the perfect crystal has 3 neighbours at a mean 2.01 Å, is empty, with 1 Si at 1.20 Å, 1 Zr at 1.86 Å and 1 Zr at 2.26 Å from its middle. The host's other largest moves are Si by 0.80 Å and Zr by 0.31 Å.", "nearest_atoms_Å": ["F -1.27 0.00 0.03", "Si 0.85 0.00 -1.16", "Zr 3.11 0.00 0.21", "Zr -3.32 0.00 0.41", "Zr 0.05 0.00 1.87", "O -2.06 0.01 2.30"]}, "Bader_charges_and_volumes_in_HSE06": "F -0.80 e and 12.2 Å³", "elastic_dipole_eV": {"HSE06": [2.2, -1.7, -0.2, 0.0, -3.8, 0.0], "DD-r²SCAN": [2.0, -1.8, -0.4, 0.0, -4.1, 0.0], "r²SCAN": [2.3, -1.7, -1.0, 0.0, -3.8, 0.0]}, "relaxation_volume_Å3": {"HSE06": 0.1, "DD-r²SCAN": 0.0, "r²SCAN": 0.0}, "relaxation_volume_with_the_Fermi_level_at_the_conduction_band_Å3": {"HSE06": -4.3, "DD-r²SCAN": -4.3, "r²SCAN": -4.4}, "slopes_of_the_formation_energy": {"meV_per_%_of_biaxial_strain": {"(0 0 1)": {"HSE06": -6, "DD-r²SCAN": -4, "r²SCAN": -13}}, "meV_per_%_of_strain_under_uniaxial_stress": {"[1 0 0]": {"HSE06": -23, "DD-r²SCAN": -22, "r²SCAN": -27}, "[0 1 0]": {"HSE06": 17, "DD-r²SCAN": 18, "r²SCAN": 15}}}}], "levels": [{"transition": "(+3/+1)", "above_the_valence_band_eV": {"HSE06": 3.32, "DD-r²SCAN": 3.96, "r²SCAN": 2.41}, "growth_of_its_distance_from_the_valence_band_meV_per_GPa": {"HSE06": -25, "DD-r²SCAN": -24, "r²SCAN": -24}, "growth_of_its_distance_from_the_conduction_band_meV_per_GPa": {"HSE06": 52, "DD-r²SCAN": 51, "r²SCAN": 52}}, {"transition": "(+1/-1)", "notes": ["These charges' lowest forms are different centres, on unlike sites, along unlike axes or with their parts exchanged. So this level and its shifts hold only if the defect can move from one to the other."], "above_the_valence_band_eV": {"HSE06": 5.46, "DD-r²SCAN": 6.27, "r²SCAN": 4.59}, "growth_of_its_distance_from_the_valence_band_meV_per_GPa": {"HSE06": 9, "DD-r²SCAN": 8, "r²SCAN": 8}, "growth_of_its_distance_from_the_conduction_band_meV_per_GPa": {"HSE06": 19, "DD-r²SCAN": 19, "r²SCAN": 19}}], "agreement_of_the_methods": "Each of the defect's volumes and slopes has 3 methods. Of the 18 that aren't close to zero, they agree on every sign, and their range is a median 7% of the largest size. They agree on the order of the charges' volumes.", "series_in_HSE06": {"hydrostatic_pressure": {"volume_change_%": [-1.5, 0.0, 1.5], "pressure_GPa": [3.49, 0.0, -3.21], "band_gap_eV": [6.585, 6.493, 6.4], "charge_+3": {"change_in_formation_energy_meV": [108, 0, -119], "the_same_at_the_conduction_band_meV": [383, 0, -399], "mean_distance_from_F_to_its_2_nearest_Zr_Å": [2.15, 2.153, 2.157], "mean_distance_from_an_empty_site_of_O_to_its_neighbours_less_any_that_has_left_its_site_Å": [2.353, 2.375, 2.398]}, "charge_+1": {"change_in_formation_energy_meV": [-61, 0, 48], "the_same_at_the_conduction_band_meV": [31, 0, -45], "mean_distance_from_F_to_its_1_nearest_Si_Å": [1.764, 1.769, 1.775], "mean_distance_from_an_empty_site_of_O_to_its_neighbours_Å": [1.918, 1.938, 1.958]}, "charge_-1": {"change_in_formation_energy_meV": [-8, 0, -11], "mean_distance_from_F_to_its_2_nearest_Zr_Å": [2.17, 2.176, 2.18], "mean_distance_from_an_empty_site_of_O_to_its_neighbours_Å": [1.763, 1.774, 1.785]}, "(+3/+1)_above_the_valence_band_eV": [3.233, 3.317, 3.401], "(+1/-1)_between_different_centres_above_the_valence_band_eV": [5.491, 5.465, 5.435]}, "biaxial_strain_on_(0 0 1)": {"strain_%": [-2.0, -1.0, 0.0, 1.0, 2.0], "stress_GPa": [-8.5, -4.03, 0.0, 3.61, 6.8], "volume_change_per_unit_strain": 1.37, "band_gap_eV": [6.677, 6.583, 6.493, 6.401, 6.307], "rise_of_the_valence_top_beyond_its_mean_slope_meV": [0, 2, 0, 2, 7], "charge_+3": {"change_in_formation_energy_meV": [165, 97, 0, -93, -184], "the_same_at_the_conduction_band_meV": [716, 367, 0, -370, -743], "mean_distance_from_F_to_its_2_nearest_Zr_Å": [2.146, 2.149, 2.153, 2.158, 2.163], "mean_distance_from_an_empty_site_of_O_to_its_neighbours_less_any_that_has_left_its_site_Å": [2.34, 2.358, 2.375, 2.392, 2.408]}, "charge_+1": {"change_in_formation_energy_meV": [-117, -44, 0, 27, 38], "the_same_at_the_conduction_band_meV": [67, 46, 0, -65, -148], "mean_distance_from_F_to_its_1_nearest_Si_Å": [1.767, 1.769, 1.769, 1.768, 1.765], "mean_distance_from_an_empty_site_of_O_to_its_neighbours_Å": [1.905, 1.921, 1.938, 1.956, 1.974]}, "charge_-1": {"change_in_formation_energy_meV": [-40, -9, 0, -19, -107], "mean_distance_from_F_to_its_2_nearest_Zr_Å": [2.194, 2.183, 2.176, 2.166, 2.141], "mean_distance_from_an_empty_site_of_O_to_its_neighbours_Å": [1.751, 1.763, 1.774, 1.791, 1.829]}, "(+3/+1)_above_the_valence_band_eV": [3.176, 3.246, 3.317, 3.377, 3.428], "(+1/-1)_between_different_centres_above_the_valence_band_eV": [5.503, 5.482, 5.465, 5.441, 5.392]}, "uniaxial_stress_along_[1 0 0]_unless_another_is_named": {"strain_%": [-1.0, 0.0, 1.0], "stress_GPa": [-3.79, 0.0, 3.49], "volume_change_per_unit_strain": 0.65, "band_gap_eV": [6.536, 6.493, 6.449], "charge_+3": {"direction": ["[1 0 0]", null, "[0 1 0]"], "change_in_formation_energy_meV": [2, 0, -91], "the_same_at_the_conduction_band_meV": [130, 0, -223], "mean_distance_from_F_to_its_2_nearest_Zr_Å": [2.145, 2.153, 2.15], "mean_distance_from_an_empty_site_of_O_to_its_neighbours_less_any_that_has_left_its_site_Å": [2.383, 2.375, 2.399]}, "charge_+1": {"direction": ["[0 1 0]", null, "[1 0 0]"], "change_in_formation_energy_meV": [-57, 0, -19], "the_same_at_the_conduction_band_meV": [-15, 0, -63], "mean_distance_from_F_to_its_1_nearest_Si_Å": [1.765, 1.769, 1.764], "mean_distance_from_an_empty_site_of_O_to_its_neighbours_Å": [1.919, 1.938, 1.935]}, "charge_-1": {"direction": ["[0 1 0]", null, "[1 0 0]"], "change_in_formation_energy_meV": [-21, 0, -32], "mean_distance_from_F_to_its_2_nearest_Zr_Å": [2.181, 2.176, 2.172], "mean_distance_from_an_empty_site_of_O_to_its_neighbours_Å": [1.772, 1.774, 1.787]}, "(+3/+1)_above_the_valence_band_eV": [3.287, 3.317, 3.353], "(+1/-1)_between_different_centres_above_the_valence_band_eV": [5.483, 5.465, 5.458]}}, "run_times": ["HSE06 relaxation and search for lower states of the perfect supercell, in the DFT code (180 atoms): 40 s on one H100.", "HSE06 relaxation and search for lower states, in the DFT code, 3 runs (179 atoms): 37 to 44 s each on one H100.", "HSE06 relaxations and searches for lower states under strain of the perfect supercell, in the DFT code, 4 runs (180 atoms): 57 to 122 s each on one H200.", "HSE06 relaxations and searches for lower states under strain, in the DFT code, 3 runs (179 atoms): 240 to 302 s each on one H100.", "DD-r²SCAN relaxation and search for lower states of the perfect supercell, in the DFT code (180 atoms): 60 s on one H100.", "DD-r²SCAN relaxation and search for lower states, in the DFT code, 3 runs (179 atoms): 50 to 72 s each on one H100.", "r²SCAN relaxation and search for lower states of the perfect supercell, in the DFT code (180 atoms): 416 s on 8 vCPUs (AMD EPYC).", "r²SCAN relaxation and search for lower states, in the DFT code, 3 runs (179 atoms): 289 to 630 s each on 8 vCPUs (AMD EPYC, AMD EPYC 9755)."]}